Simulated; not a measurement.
{"material": "amorphous Si₆₄La₂₉Ti₇ oxide", "family": "silicate, aluminate and oxynitride glasses", "design": {"Al": 0, "Mg": 0, "Sr": 0, "La": 29, "Y": 0, "Sc": 0, "Ta": 0, "Ti": 7, "nitrogen": 0}, "nominal_atomic_percent": {"Si": 22.42, "La": 10.16, "Ti": 2.45, "O": 64.97}, "method": "One small cell of this glass, which a learned potential quenched from the melt. r²SCAN in the DFT code relaxed the atoms without spin, in a cell whose volume the potential had set, and HSE06 was run on the result. A gap lies between a cell's highest filled and lowest empty levels at Γ, so tail and defect states count. The formation energy is from the elements' crystals and O₂ and N₂ molecules, with no correction. The quench is many orders of magnitude faster than any real melt's, and the glass has no hydrogen or pores, so a deposited film may be denser or lighter. This composition may crystallise or unmix when it is really melted.", "check_against_measurements": "None of these values has been checked against measurements.", "atoms_in_the_cell": {"La": 8, "O": 52, "Si": 18, "Ti": 2}, "shows_crystalline_order": false, "formation_energy_ev_per_atom": -3.163, "r2scan_gap_ev": 3.083, "hse06_gap_ev": 4.387, "relaxation": {"converged": true, "steps": 7, "energy_change_ev": -0.171, "largest_force_left_ev_per_angstrom": 0.055}, "structure_from_the_learned_potential": {"cubic_cell_side_angstrom": 10.595, "positions_angstrom": {"La": [[4.721, 8.56, 1.969], [5.012, 4.979, 7.753], [7.721, 1.993, 0.532], [1.896, 3.996, 0.08], [10.014, 6.922, 8.265], [7.65, 8.108, 5.195], [0.202, 1.165, 3.99], [4.261, 2.021, 2.245]], "O": [[3.095, 10.282, 1.792], [1.912, 2.13, 5.921], [4.206, 10.343, 9.349], [8.189, 1.304, 7.103], [0.282, 10.137, 2.179], [1.895, 4.19, 4.16], [6.956, 1.552, 4.854], [5.992, 5.982, 1.925], [3.283, 8.336, 6.316], [7.647, 5.558, 4.057], [8.398, 10.131, 3.786], [8.75, 6.063, 6.407], [1.162, 2.028, 8.481], [5.686, 5.001, 10.018], [5.671, 9.224, 6.952], [1.209, 0.267, 10.463], [8.552, 7.804, 9.649], [10.184, 7.622, 1.418], [4.486, 7.561, 8.758], [10.562, 5.613, 10.235], [0.78, 8.08, 6.434], [7.69, 7.77, 2.648], [10.175, 5.145, 4.403], [5.574, 6.776, 6.207], [6.221, 3.42, 1.549], [5.848, 1.75, 9.751], [8.78, 9.214, 6.901], [1.217, 9.779, 4.587], [1.586, 1.74, 2.18], [8.66, 5.47, 1.584], [9.891, 0.15, 8.719], [3.837, 4.408, 1.371], [6.393, 3.34, 6.884], [1.974, 10.416, 7.334], [10.005, 2.282, 10.396], [1.93, 8.056, 8.675], [3.944, 2.628, 4.341], [3.719, 1.806, 7.909], [0.721, 5.313, 2.092], [8.685, 1.838, 2.797], [2.777, 5.609, 9.239], [3.356, 2.098, 10.499], [3.255, 7.567, 0.498], [8.645, 3.442, 5.557], [6.306, 0.651, 2.409], [9.853, 8.101, 4.12], [1.552, 6.931, 4.134], [5.2, 8.585, 4.389], [7.416, 10.087, 8.979], [8.458, 9.846, 0.871], [3.305, 4.356, 6.408], [6.181, 8.715, 10.565]], "Si": [[5.394, 4.711, 0.965], [2.225, 1.432, 7.384], [7.509, 6.158, 2.517], [1.606, 0.25, 1.45], [0.747, 8.26, 4.75], [2.051, 8.814, 7.214], [0.22, 1.189, 9.557], [4.835, 8.187, 5.925], [4.329, 1.411, 9.411], [7.763, 9.033, 10.27], [7.455, 2.435, 6.143], [8.565, 10.501, 7.815], [7.522, 0.899, 3.468], [10.141, 6.046, 1.132], [0.995, 5.447, 3.726], [2.874, 3.392, 5.234], [3.086, 7.167, 9.561], [8.774, 5.018, 5.167]], "Ti": [[9.366, 8.969, 2.363], [5.402, 9.149, 8.806]]}}, "structure_relaxed_by_dft": {"cubic_cell_side_angstrom": 10.595, "positions_angstrom": {"La": [[4.699, 8.547, 1.972], [5.063, 4.992, 7.71], [7.712, 1.987, 0.506], [1.968, 4.024, 0.086], [9.982, 6.971, 8.253], [7.658, 8.107, 5.182], [0.186, 1.19, 4.017], [4.288, 2.028, 2.334]], "O": [[3.087, 10.247, 1.797], [1.892, 2.16, 5.94], [4.215, 10.363, 9.34], [8.204, 1.24, 7.047], [0.272, 10.107, 2.195], [1.902, 4.186, 4.152], [6.944, 1.538, 4.819], [5.993, 5.968, 1.913], [3.295, 8.324, 6.303], [7.644, 5.57, 4.073], [8.389, 10.123, 3.791], [8.724, 6.03, 6.421], [1.15, 1.997, 8.483], [5.603, 4.98, 10.01], [5.682, 9.281, 6.943], [1.202, 0.274, 10.494], [8.516, 7.776, 9.667], [10.151, 7.622, 1.419], [4.477, 7.607, 8.742], [10.544, 5.624, 10.234], [0.776, 8.087, 6.408], [7.676, 7.758, 2.641], [10.179, 5.149, 4.431], [5.618, 6.826, 6.228], [6.196, 3.401, 1.533], [5.888, 1.751, 9.667], [8.805, 9.138, 6.956], [1.291, 9.774, 4.564], [1.578, 1.698, 2.224], [8.659, 5.465, 1.598], [9.884, 0.126, 8.738], [3.827, 4.419, 1.419], [6.41, 3.294, 6.887], [1.988, 10.422, 7.291], [9.994, 2.279, 10.382], [1.924, 8.08, 8.653], [3.969, 2.659, 4.427], [3.707, 1.833, 7.916], [0.717, 5.332, 2.095], [8.695, 1.823, 2.787], [2.775, 5.638, 9.236], [3.403, 2.107, 10.519], [3.232, 7.581, 0.488], [8.645, 3.41, 5.536], [6.315, 0.642, 2.38], [9.875, 8.104, 4.118], [1.562, 6.93, 4.126], [5.217, 8.604, 4.393], [7.415, 10.072, 8.977], [8.458, 9.844, 0.865], [3.249, 4.414, 6.446], [6.17, 8.723, 10.573]], "Si": [[5.376, 4.697, 0.963], [2.225, 1.44, 7.384], [7.497, 6.146, 2.521], [1.609, 0.228, 1.472], [0.77, 8.276, 4.724], [2.052, 8.813, 7.181], [0.214, 1.178, 9.571], [4.861, 8.222, 5.931], [4.354, 1.439, 9.401], [7.742, 9.025, 10.274], [7.443, 2.396, 6.117], [8.571, 10.462, 7.817], [7.526, 0.89, 3.439], [10.128, 6.035, 1.133], [0.994, 5.445, 3.73], [2.872, 3.43, 5.273], [3.085, 7.192, 9.547], [8.761, 4.995, 5.171]], "Ti": [[9.363, 8.97, 2.353], [5.403, 9.179, 8.794]]}}, "run_times": ["a learned potential's quench at 7 K/ps in LAMMPS, 4 melts to a run, 4 runs (397 to 402 atoms): 3,410 to 3,526 s each on 4 vCPUs (AMD EPYC).", "a learned potential's quench of 6 small cells in LAMMPS (80 atoms): 192 s on 4 vCPUs (AMD EPYC).", "r²SCAN relaxation, 6 runs (80 atoms): 50 to 160 s each on 16 vCPUs (AMD EPYC, Intel Xeon).", "r²SCAN single point, 6 runs (80 atoms): 8 to 12 s each on 16 vCPUs (AMD EPYC, Intel Xeon).", "HSE06 single point, 6 runs (80 atoms): 18 to 43 s each on 16 vCPUs (AMD EPYC, Intel Xeon)."]}